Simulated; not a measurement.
{"series": "Adsorption of NH3 on hydroxylated HfO₂", "what_changes": "its form and face", "about": "These values are gathered from the members' own records, and the series may have further members that aren't given here. A pair of members is compared in the methods that have both. The methods disagree on it if two put it in opposite orders, each by more than any stated margin, and it's otherwise too close to tell if one is within that margin. Signs are counted likewise. A percentage is null where the mean size is within the margin. Agreement between methods doesn't show that they're right.", "quantities": [{"quantity": "adsorption energy, in eV", "methods_and_checks": ["Plane-wave PAW DFT, with one adsorbate in a periodic slab's cell. A learned potential proposed the poses, r²SCAN+rVV10 relaxed the best, and the other functionals took its lowest structure, which they relaxed again on metals and left as it was elsewhere, so another form may be lower in them. Each value is for the lowest structure found in which the adsorbate stays whole, counted from the clean slab and the free adsorbate, and is negative for binding. A member that reacted in every start, or in effect in its lowest structure, is missing. Reactions weren't searched for and no barrier was calculated, so a member with no remark on a lower product may be only metastable too. Members can also differ in their cell, as each one's coverage shows, and unlike surfaces in their slab's thickness and in how fully they're ended."], "members": [{"member": "hydroxylated monoclinic HfO₂(-111), with 2.3 terminal OH and 2.3 bridging OH per nm²", "note": "0.8 per nm²; N bonded to the surface's Hf at 2.35 Å, hydrogen-bonded; its class is unchecked against measurements", "r²SCAN+rVV10": -1.47, "rev-vdW-DF2": -1.32, "RPBE-D3": -1.26, "HSE06-D3": -1.44, "ωB97M-V": -1.49}, {"member": "hydroxylated monoclinic HfO₂(001), with 7.6 bridging OH per nm²", "note": "0.9 per nm²; N bonded to the surface's Hf at 2.37 Å, hydrogen-bonded; its class is unchecked against measurements", "r²SCAN+rVV10": -1.19, "rev-vdW-DF2": -1.05, "RPBE-D3": -0.98, "HSE06-D3": -1.13, "ωB97M-V": -1.17}, {"member": "amorphous HfO₂ with 6.7 OH per nm²", "note": "0.8 per nm²; N bonded to the surface's Hf at 2.42 Å, reaching below the outermost atoms; its class is unchecked against measurements", "r²SCAN+rVV10": -1.06, "rev-vdW-DF2": -0.93, "RPBE-D3": -0.9, "HSE06-D3": -1.03, "ωB97M-V": -1.07}], "agreement": {"margin": 0.05, "all methods": {"on_each_member's_sign": {"agree": 3, "disagree": 0}, "on_each_pair's_order": {"agree": 3, "disagree": 0}}, "rev-vdW-DF2 against r²SCAN+rVV10": {"on_each_member's_sign": {"agree": 3, "disagree": 0}, "on_each_pair's_order": {"agree": 3, "disagree": 0}, "mean_difference": 0.14, "mean_absolute_difference_as_percent_of_the_mean_size": 11.3, "mean_absolute_difference_in_changes_between_members_as_percent_of_their_mean_size": 4.9}, "RPBE-D3 against r²SCAN+rVV10": {"on_each_member's_sign": {"agree": 3, "disagree": 0}, "on_each_pair's_order": {"agree": 3, "disagree": 0}, "mean_difference": 0.193, "mean_absolute_difference_as_percent_of_the_mean_size": 15.6, "mean_absolute_difference_in_changes_between_members_as_percent_of_their_mean_size": 12.2}, "HSE06-D3 against r²SCAN+rVV10": {"on_each_member's_sign": {"agree": 3, "disagree": 0}, "on_each_pair's_order": {"agree": 3, "disagree": 0}, "mean_difference": 0.04, "mean_absolute_difference_as_percent_of_the_mean_size": 3.2, "mean_absolute_difference_in_changes_between_members_as_percent_of_their_mean_size": 7.3}, "ωB97M-V against r²SCAN+rVV10": {"on_each_member's_sign": {"agree": 3, "disagree": 0}, "on_each_pair's_order": {"agree": 3, "disagree": 0}, "mean_difference": -0.00333, "mean_absolute_difference_as_percent_of_the_mean_size": 1.3, "mean_absolute_difference_in_changes_between_members_as_percent_of_their_mean_size": 9.8}}}]}